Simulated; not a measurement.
{"material": "F-43m InP(110) on R3m BaTiO₃(11-20)", "family": "junctions of semiconductors and insulators", "design": {"substrate": "BaTiO3 R3m", "film": "InP", "fit": 1}, "method": "One abrupt interface between two stoichiometric slabs in vacuum, at 0 K, with the film strained to the substrate. Indices are on the axes of each space group's standard setting. Each crystal was relaxed beforehand in r²SCAN+rVV10 in VASP. The learned potential PET-MAD ranked its faces and endings, and with D3 chose the arrangement, and but for magnetic metals and some other magnets set the film's thinning and inner displacements and each slab's far face, which DFT holds as they are. r²SCAN+rVV10 in our DFT code (PAW, 480 eV, dipole correction) relaxed up to 6 Å on each side of the interface, and the same atoms of each slab alone, for up to three pairs of endings. The values are those of the pair with the highest work of separation less the cost of its two cuts, which is the potential's less what the bare slabs gain in DFT. Band edges are those of the unstrained bulk crystals in HSE06, plus any spin–orbit shift from r²SCAN in VASP, lined up by the atoms' potentials in each slab's middle, and followed to the interface along any field there.", "check_against_measurements": {"summary": "The valence offsets were compared with published measurements on 103 pairs, whatever face was measured, and the conduction offsets on 40, many of them derived from measured gaps. They were 0.91 and 0.93 eV off (root mean square). Half of the valence offsets were within 0.38 eV, but 19 missed by over 1 eV, and the worst by 3.9 eV. Sorted afterwards, those with a face that is said to be made neutral by a partly filled plane, or with a warning of a field, did no better than predicting no change, and those with a gap of over 6 eV were about 1.2 eV off. The work and the dipole are unchecked. About a fifth of the library was added after this comparison: most of its magnets, ordered alloys and semimetals, every crystal of over 24 atoms, and those with Pr, Nd or a noble gas.", "properties": {"valence offset": {"bar": "missed, with a mean error in a change of 0.92 eV, against a bar of 0.35 and 1.76 for predicting no change", "least_change_taken_as_resolved": "0.95 eV"}, "conduction offset": {"bar": "missed, with a mean error in a change of 0.70 eV, against a bar of 0.35 and 1.42 for predicting no change", "least_change_taken_as_resolved": "0.95 eV"}}}, "known_limit": "Our DFT code often warns that a k-mesh, which is shifted off Γ, lacks the crystal's symmetry. For 107 bulk crystals with that warning, the HSE06 gaps were within 0.1 eV of VASP's. Its effect on the slabs is untested.", "warnings": ["Nothing tests how far the two crystals would react in time, or whether this interface could be grown. Other faces, endings or oxygen contents can give very different values."], "caution": "Some of these results are doubtful; see the notes after them.", "substrate": {"formula": "BaTiO3", "space_group": "R3m", "lattice_lengths_A": [5.654, 5.654, 6.944], "face": "(11-20)", "cells_in_the_ending": 1, "outer_planes_before_relaxing": "O, BaTiO at 1.4 Å, O₂ at 2.8 Å (the cut goes through a plane of O₂, and leaves it partly filled, with O)", "on_the_relaxed_bare_face": "each element's outermost atom lies at a depth of 0.0 Å for O, 1.0 Å for Ba and 1.2 Å for Ti", "hse06_gap_eV": 3.67, "r2scan_rvv10_gap_without_spin_orbit_coupling_eV": 2.6, "spin_orbit_coupling_included": true, "bare_ionisation_energy_eV": 7.01, "bare_electron_affinity_eV": 3.35}, "film": {"formula": "InP", "space_group": "F-43m", "lattice_lengths_A": [5.886, 5.886, 5.886], "face": "(110)", "cells_in_the_ending": 1, "outer_planes_before_relaxing": "InP, InP at 2.1 Å", "on_the_relaxed_bare_face": "each element's outermost atom lies at a depth of 0.0 Å for P and 0.7 Å for In", "note": "The lattice lengths are the unstrained crystal's, and the bare levels the strained film's.", "hse06_gap_eV": 1.38, "r2scan_rvv10_gap_without_spin_orbit_coupling_eV": 1.06, "spin_orbit_coupling_included": true, "bare_ionisation_energy_eV": 5.51, "bare_electron_affinity_eV": 4.13}, "fit": "1 cell of InP(110) on 1 of BaTiO₃(11-20), with [1-10] along [1-10-1], in 22.7 Å² and 57 atoms; the film is strained by −3.7% and −4.0% in the plane and +3.1% along its normal", "values": {"valence_offset_eV": 3.14, "conduction_offset_eV": 0.86, "work_of_separation_J_per_m2": 1.12, "shortest_distance_across_A": 2.22, "interface_dipole_eV": 1.63, "alignment": "staggered (type II), with the lower conduction edge in BaTiO₃ and the higher valence edge in InP"}, "standard_errors": {"valence_offset_eV": 0.2, "conduction_offset_eV": 0.2, "interface_dipole_eV": 0.2}, "definitions": {"valence_offset_eV": "The film's valence edge less the substrate's.", "conduction_offset_eV": "The film's conduction edge less the substrate's.", "work_of_separation_J_per_m2": "The energy to part the interface into two relaxed slabs, with the film still strained.", "shortest_distance_across_A": "The shortest distance between an atom of the substrate and one of the film.", "interface_dipole_eV": "How far joining raises the film's levels against the substrate's, from where a common vacuum level puts them.", "standard_errors": "Rough allowances for tied endings, a field in a slab, charge in r²SCAN's bands or a semimetal's gap on the k-mesh. They aren't statistical, and leave out the method's own error."}, "search": ["the learned potential PET-MAD, with D3's dispersion, relaxed 32 placings, and has a work of separation of 1.21 J/m² for this one", "BaTiO₃ ends, before relaxing and in one cell of its face, in O, BaTiO at 1.4 Å, O₂ at 2.8 Å (the cut goes through a plane of O₂, and leaves it partly filled, with O)", "InP ends, before relaxing and in one cell of its face, in InP, InP at 2.1 Å"], "other_endings": [], "bonding": "shortest distance across 2.22 Å (In–O, the film's atom first); contacts within 1.17 times their covalent radii and 0.7 Å of both atoms' shortest: In–O 4.4 per nm² at 2.22 Å, P–Ba 4.4 per nm² at 3.19 Å", "structure": {"cell_A": [[4.002, 0.0, 0.0], [0.015, 5.664, 0.0], [0.0, 0.0, 56.0]], "symbols": "O Ba Ti O O O Ba Ti O O O Ba Ti O O O Ba Ti O O O Ba Ti O O O Ba Ti O O O Ba Ti O O In P In P In P In P In P In P In P In P In P In P In P", "substrate_atoms": 35, "positions_from_the_learned_potential_A": [[1.98, 4.23, 6.53], [4.0, 5.64, 7.57], [2.0, 3.03, 7.79], [3.96, 2.67, 7.71], [1.97, 4.16, 9.2], [1.96, 1.24, 9.05], [4.01, 2.82, 10.56], [2.06, 0.08, 10.51], [3.94, 5.61, 10.51], [1.96, 1.34, 11.93], [1.97, 4.17, 11.96], [4.01, 5.66, 13.36], [2.05, 2.89, 13.36], [3.94, 2.77, 13.36], [1.97, 4.17, 14.75], [1.96, 1.34, 14.79], [4.01, 2.83, 16.19], [2.04, 0.05, 16.19], [3.95, 5.6, 16.19], [1.96, 1.34, 17.58], [1.97, 4.17, 17.62], [4.01, 5.66, 19.01], [2.05, 2.89, 19.01], [3.94, 2.77, 19.01], [1.97, 4.16, 20.42], [1.96, 1.33, 20.51], [0.01, 2.8, 21.79], [2.06, 0.04, 21.87], [3.93, 5.58, 21.88], [1.93, 1.19, 23.38], [1.96, 4.12, 23.22], [4.0, 5.52, 24.89], [2.07, 2.87, 24.5], [3.92, 2.64, 24.55], [1.93, 3.96, 25.97], [1.89, 2.71, 48.79], [3.89, 1.43, 49.47], [3.88, 0.3, 47.15], [1.89, 4.46, 47.02], [1.89, 3.1, 44.88], [3.89, 1.6, 44.95], [3.88, 0.3, 42.78], [1.9, 4.47, 42.78], [1.89, 3.13, 40.63], [3.89, 1.64, 40.63], [3.88, 0.3, 38.48], [1.9, 4.47, 38.48], [1.89, 3.13, 36.34], [3.89, 1.64, 36.34], [3.88, 0.3, 34.19], [1.9, 4.47, 34.19], [1.89, 3.13, 32.04], [3.89, 1.63, 32.06], [3.88, 0.33, 29.88], [1.9, 4.49, 29.93], [1.89, 2.98, 27.91], [3.89, 1.5, 27.68]], "relaxed_positions_A": [[1.98, 4.23, 6.53], [4.0, 5.64, 7.57], [2.0, 3.03, 7.79], [3.96, 2.67, 7.71], [1.97, 4.16, 9.2], [1.96, 1.24, 9.05], [4.01, 2.82, 10.56], [2.06, 0.08, 10.51], [3.94, 5.61, 10.51], [1.96, 1.34, 11.93], [1.97, 4.17, 11.96], [4.01, 5.66, 13.36], [2.05, 2.89, 13.36], [3.94, 2.77, 13.36], [1.97, 4.17, 14.75], [1.96, 1.34, 14.79], [4.01, 2.83, 16.19], [2.04, 0.05, 16.19], [3.95, 5.6, 16.19], [1.96, 1.34, 17.58], [1.97, 4.17, 17.62], [4.01, 5.66, 19.01], [2.05, 2.89, 19.01], [3.94, 2.77, 19.01], [1.97, 4.16, 20.4], [1.96, 1.34, 20.49], [0.01, 2.79, 21.8], [2.06, 0.04, 21.87], [3.93, 5.59, 21.85], [1.94, 1.2, 23.36], [1.97, 4.13, 23.2], [4.01, 5.53, 24.9], [2.06, 2.9, 24.51], [3.93, 2.67, 24.51], [1.94, 4.0, 25.95], [1.88, 2.73, 48.79], [3.88, 1.44, 49.47], [3.87, 0.31, 47.15], [1.89, 4.48, 47.02], [1.88, 3.12, 44.89], [3.88, 1.62, 44.95], [3.88, 0.31, 42.78], [1.89, 4.48, 42.78], [1.88, 3.15, 40.63], [3.88, 1.65, 40.63], [3.88, 0.31, 38.48], [1.89, 4.48, 38.49], [1.88, 3.15, 36.34], [3.88, 1.65, 36.34], [3.88, 0.31, 34.19], [1.89, 4.48, 34.19], [1.88, 3.14, 32.05], [3.88, 1.64, 32.04], [3.87, 0.35, 29.85], [1.88, 4.51, 29.92], [1.88, 2.99, 27.92], [3.88, 1.51, 27.62]], "largest_force_eV_per_A": 0.014}, "notes_on_the_results": {"warnings": ["BaTiO₃'s bare levels, and so the dipole, are those of its partly filled plane, and may be far from a real surface's. So may the line-up, where the crystals hardly bond.", "In r²SCAN's narrower gaps the two crystals' bands overlap, so charge that passes between them may make the offsets too small."]}, "run_times": ["structure search with the learned potential PET-MAD and D3 (57 atoms): 137 s on 16 vCPUs (AMD EPYC).", "r²SCAN+rVV10 potentials and edges of a bulk crystal in our DFT code, 2 runs (2 to 5 atoms): 8 to 13 s each on 16 vCPUs (Intel Xeon).", "HSE06 band edges of a bulk crystal in our DFT code, 2 runs (2 to 5 atoms): 6 to 19 s each on 16 vCPUs (AMD EPYC, Intel Xeon).", "r²SCAN+rVV10 relaxation of a slab in our DFT code, 3 runs (22 to 57 atoms): 17 to 78 s each on 16 vCPUs (AMD EPYC).", "r²SCAN+rVV10 single point of a slab in our DFT code, 3 runs (22 to 57 atoms): 28 to 60 s each on 16 vCPUs (Intel Xeon)."]}